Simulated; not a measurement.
{"property": "nucleation of a metal on a surface: a small cluster, flat against heaped", "metal": "Cu", "atoms": 4, "substrate": "Si(100)-(2×1), with one OH and one H on each dimer, and every OH on the same side of the row", "series": ["Cu clusters on Si(100)-(2×1), with one OH and one H on each dimer, and every OH on the same side of the row, by the number of atoms", "Clusters of 4 atoms on Si(100)-(2×1), with one OH and one H on each dimer, and every OH on the same side of the row, by the metal", "Clusters of 4 Cu atoms, by the substrate"], "slab": "The slab was cut from the bulk crystal, with 7 atomic layers and an H-capped back. The lowest 2 layers and their H are held. Its cell has 84 atoms.", "method": "Plane-wave PAW DFT, with a dipole correction, a 2×2 k-mesh shifted off Γ and 0.03 eV of Gaussian smearing, from which the energies are extrapolated to none. r²SCAN+rVV10 (cutoff 570 eV) chose the structures. PBEsol (510 eV) and rev-vdW-DF2 (510 eV) relaxed those again wherever they give a value, with no wider search. All are on r²SCAN+rVV10's lattice. HSE06+D3(BJ) (510 eV) gives single points on r²SCAN+rVV10's structures. In the DFT code each final energy had a search for lower electronic states with collinear spins, which doesn't try every magnetic order. There is no spin–orbit, zero-point or thermal term, and no vibrations were calculated. The free atom is in each method's lowest state, which needn't be the real atom's.", "search": "The learned potentials PET-MAD-S v1.6.0 and PET-OMat-S v1.0.0 (with D3) and a third one relaxed 542 random, grown and altered starts, some of them as deep as the lone adatom, and any that split or came within 4.3 Å of its periodic image was dropped. r²SCAN+rVV10 at 450 eV on a 1×1 k-mesh shifted off Γ began to relax 29 of their low structures, and went on with 11, of which 6 had the full settings. A potential also chose some of the relaxations' steps, but every structure here ends on DFT's own forces (at most 0.06 eV/Å, or 0.08 in the other relaxed methods).", "definitions": "A cluster is heaped if an atom sits on top of others, or stands over 1.2 Å above one and clearly further from the slab, so an upright one counts. Any other is called flat, and can be tilted, puckered or even three-dimensional. Either may be a saddle. One under which a bond of the slab has parted counts apart, as reacted. Reactions, alloying and defects weren't searched for. But for their difference, the energies are of the lower of flat and heaped, and a positive binding is a gain.", "known_errors": "This method missed our own marks against measurements. In r²SCAN+rVV10, dimers' binding on metals had a median error of 47% (0.09 eV; always guessing the measured median gives 34%), too strong in 6 of 14, with the right sign in 10 of 11 changes over 0.1 eV. Lone atoms' binding, nearly all on metals, had a median error of 26% (0.53 eV; always guessing the measured median gives 15%), too strong in 21 of 26, with the right sign in 48 of 62 changes over 0.1 eV. Whether the flat cluster of six is the lower gave the observed wetting in 50 of 59 pairs, and wrongly said 'wets' in 9 and 'does not wet' in 0, while guessing that metals alone are wetted gets 50. No nitride, silica or passivated face was among these. A search of twice the effort from another seed, on 25 random pairs of this sort, ended over 0.1 eV lower for 8 of 129 structures and as much higher for 1 (by at most 1.2 eV, or 11% of that one's binding against free atoms). It found 6 forms that the first hadn't, and missed 3. With a denser mesh (and a metal one layer thicker) or a wider sheet, the binding per atom of 12 clusters of four against free atoms moved by at most 0.09 eV (2%). Heaped less flat moved by at most 0.11 eV (10% of its mean size), but for one case whose new search missed the lowest heap, by 2.0 eV.", "doubts": ["Some of these results are doubtful; see the notes after them."], "note": "Its flat form's atoms differ in height by 1.6 Å, so that form isn't a level layer.", "energies_eV": {"heaped less flat, for the whole cluster (positive if flat is lower)": {"r²SCAN+rVV10": 0.09, "PBEsol": -0.1, "rev-vdW-DF2": 0.09, "HSE06+D3(BJ)": -0.05}, "binding per atom, against lone adatoms": {"r²SCAN+rVV10": 0.51, "PBEsol": 0.34, "rev-vdW-DF2": 0.6, "HSE06+D3(BJ)": 0.53}, "binding of the last atom, against a lone adatom": {"r²SCAN+rVV10": 0.95, "PBEsol": 0.7, "rev-vdW-DF2": 1.1}, "energy per atom over the bulk metal": {"r²SCAN+rVV10": 1.3, "PBEsol": 1.1, "rev-vdW-DF2": 1.17}, "binding per atom, against free atoms": {"r²SCAN+rVV10": 2.84, "PBEsol": 2.97, "rev-vdW-DF2": 2.43, "HSE06+D3(BJ)": 2.36}, "binding against two clusters, of 2 and 2 atoms": {"r²SCAN+rVV10": 1.05, "PBEsol": 1.11, "rev-vdW-DF2": 0.82, "HSE06+D3(BJ)": 0.93}}, "agreement_on_the_sign": {"heaped less flat, for the whole cluster (positive if flat is lower)": "the methods disagree", "binding per atom, against lone adatoms": "all 4 methods agree"}, "reacted_over_the_lowest_intact_in_r²SCAN+rVV10_eV": -1.17, "structures_in_r²SCAN+rVV10": {"surface_cell_ang": [[10.87, 0.0], [0.0, 10.87]], "flat": {"shape": "three-dimensional", "raised_atoms": 0, "distances_between_neighbours_ang": [2.27, 2.38, 2.4, 2.43, 2.46], "each_atom's_nearest_in_the_slab_ang": ["H 1.75, Si 2.39, Si 2.45", "Si 2.24, Si 2.29", "H 1.63, Si 2.30", "Si 2.38, Si 2.40, Si 2.50, Si 2.73"], "heights_over_the_clean_slab's_highest_atom_but_H_ang": [-0.62, -0.96, -0.15, -1.78], "largest_move_of_a_slab_atom_but_H_ang": 1.36, "atoms'_Hirshfeld_moments_muB": [0.0, 0.0, 0.0, 0.0], "moment_of_the_cell_muB": 0.0, "highest_filled_and_lowest_empty_level_on_the_mesh_from_the_vacuum_eV": [-4.59, -3.76], "binding_within_the_cluster_lifted_off_and_frozen_eV": 6.5, "binding_of_that_frozen_cluster_to_the_slab_eV": 4.86, "distance_to_its_periodic_image_ang": 7.8, "atoms_from_its_middle_ang": ["Cu -1.83 -0.85 0.26", "Cu 0.51 -1.07 -0.08", "Cu -0.22 0.92 0.73", "Cu 1.53 1.00 -0.90"], "nearest_slab_atoms_ang": ["H -1.16 2.24 0.92", "H -3.51 -0.94 0.74", "Si 0.59 -2.53 -1.78", "Si 2.76 -1.38 -0.38", "Si -1.35 2.35 -0.68", "Si 3.54 0.24 -1.92", "Si -4.00 -0.51 -0.69", "Si 2.00 1.67 -3.16", "Si -2.12 0.41 -1.82", "Si 0.57 3.12 -1.81", "H -0.85 -3.07 1.11", "O 3.28 -1.06 1.18", "H 3.00 -0.20 1.52", "Si -0.72 -1.03 -3.11", "O -0.83 -4.02 0.92"]}, "heaped": {"shape": "planar", "raised_atoms": 1, "distances_between_neighbours_ang": [2.31, 2.33, 2.4, 2.46], "each_atom's_nearest_in_the_slab_ang": ["Si 2.37, Si 2.39, Si 2.48, Si 2.61, Si 2.67", "Si 2.36, Si 2.44, Si 2.44", "Si 2.37, Si 2.41, Si 2.44", "H 1.67, Si 2.29"], "heights_over_the_clean_slab's_highest_atom_but_H_ang": [-2.26, -1.55, -2.03, -0.53], "largest_move_of_a_slab_atom_but_H_ang": 0.67, "bader_charge_e": -0.37, "atoms'_Hirshfeld_moments_muB": [0.0, 0.0, 0.0, 0.0], "moment_of_the_cell_muB": 0.0, "highest_filled_and_lowest_empty_level_on_the_mesh_from_the_vacuum_eV": [-4.61, -3.84], "binding_within_the_cluster_lifted_off_and_frozen_eV": 6.11, "binding_of_that_frozen_cluster_to_the_slab_eV": 5.17, "distance_to_its_periodic_image_ang": 7.7, "atoms_from_its_middle_ang": ["Cu -0.80 -1.80 -0.67", "Cu 0.43 0.21 0.04", "Cu 1.94 1.92 -0.44", "Cu -1.57 -0.33 1.07"], "nearest_slab_atoms_ang": ["H -3.04 0.31 1.55", "Si -3.34 0.66 0.01", "Si 1.63 -1.48 -1.08", "Si 2.79 2.75 -2.49", "Si 0.77 -3.34 0.22", "Si -1.18 -4.12 -1.07", "Si 1.34 4.15 -1.12", "Si 0.11 0.05 -2.36", "Si -1.37 1.48 -1.02", "Si 4.19 1.30 -1.17", "Si -2.59 -2.63 -2.38", "H 2.41 0.33 1.95", "H 0.06 -2.32 2.05", "Si 3.39 -0.51 0.15", "Si -0.51 3.34 0.15", "H -0.17 3.07 1.58", "O 0.60 -3.10 1.84", "Si -1.26 -1.29 -3.81", "O 3.23 -0.16 1.77", "Si -4.08 -1.24 -1.16"]}, "reacted": {"shape": "three-dimensional", "distances_between_neighbours_ang": [2.37, 2.49, 2.5, 2.51, 2.56], "each_atom's_nearest_in_the_slab_ang": ["Si 2.38, Si 2.41, Si 2.41, Si 2.50, Si 2.61, Si 2.64", "Si 2.30, Si 2.39, Si 2.42", "Si 2.34, Si 2.41, Si 2.57, Si 2.62", "Si 2.31, Si 2.46, Si 2.47, Si 2.59"], "heights_over_the_clean_slab's_highest_atom_but_H_ang": [-2.84, -1.6, -2.58, -2.67], "slab_bonds_parted": {"Si–Si": 3}, "largest_move_of_a_slab_atom_but_H_ang": 2.6, "bader_charge_e": -0.1, "atoms'_Hirshfeld_moments_muB": [0.0, 0.0, 0.0, 0.0], "moment_of_the_cell_muB": 0.0, "highest_filled_and_lowest_empty_level_on_the_mesh_from_the_vacuum_eV": [-4.68, -3.93], "distance_to_its_periodic_image_ang": 6.9, "atoms_from_its_middle_ang": ["Cu -2.04 -0.11 -0.42", "Cu -0.18 1.01 0.82", "Cu 0.24 -1.26 -0.16", "Cu 1.98 0.36 -0.25"], "nearest_slab_atoms_ang": ["Si 1.10 -0.26 2.25", "Si 3.31 0.18 1.63", "Si 0.65 -2.50 1.79", "Si -3.01 -1.86 -1.72", "Si -0.19 0.92 -1.56", "Si -1.41 -3.00 -0.40", "Si -4.44 -0.40 -0.39", "Si -1.71 2.47 -0.35", "Si 2.33 -1.67 -1.59", "Si 3.76 2.07 -0.35", "Si -3.51 1.46 0.85", "Si -1.64 -0.38 -3.02", "H -3.20 1.12 2.27", "H -0.48 3.94 2.32", "Si -0.78 4.27 0.89"]}}, "states_in_HSE06+D3(BJ)": {"flat": {"moment_of_the_cell_muB": 0.0, "highest_filled_and_lowest_empty_level_on_the_mesh_from_the_vacuum_eV": [-4.6, -3.58]}, "heaped": {"moment_of_the_cell_muB": 0.0, "highest_filled_and_lowest_empty_level_on_the_mesh_from_the_vacuum_eV": [-4.63, -3.68]}, "clean slab": {"band_edges_from_the_vacuum_on_a_2x2_mesh_through_Gamma_eV": [-5.15, -3.41]}, "D3's_part_of_heaped_less_flat_which_can_jump_with_coordination_eV": -0.22}, "lone_adatom": {"binding_against_the_free_atom_eV": {"r²SCAN+rVV10": 2.33, "PBEsol": 2.64, "rev-vdW-DF2": 1.83, "HSE06+D3(BJ)": 1.83}, "in_r²SCAN+rVV10": {"each_atom's_nearest_in_the_slab_ang": ["Si 2.37, Si 2.37, Si 2.40, Si 2.40, Si 2.41, Si 2.51"], "heights_over_the_clean_slab's_highest_atom_but_H_ang": [-3.03], "largest_move_of_a_slab_atom_but_H_ang": 0.09, "bader_charge_e": -0.01, "atoms'_Hirshfeld_moments_muB": [0.0], "moment_of_the_cell_muB": 0.0, "work_function_eV": 3.44}}, "free_atom's_unpaired_electrons": {"r²SCAN+rVV10": 1.0, "PBEsol": 1.0, "rev-vdW-DF2": 1.0, "HSE06+D3(BJ)": 1.0}, "bulk_metal_cohesive_energy_eV": {"r²SCAN+rVV10": 4.14, "PBEsol": 4.08, "rev-vdW-DF2": 3.6}, "clean_slab_in_r²SCAN+rVV10": {"band_edges_from_the_vacuum_on_a_2x2_mesh_through_Gamma_eV": [-4.86, -3.55]}, "other_runs": "Those of the lone adatom, the clean slab and the other references are in this pair's record of two atoms, and each smaller cluster's in its own.", "notes_on_the_results": {"doubts": ["The lone adatom lies 3.0 Å below the slab's highest atom but H, and so in the surface or a hollow of it.", "An atom of the flat cluster of 3 lies 2.0 Å below the slab's highest atom but H, and so in the surface or a hollow of it.", "An atom of the heaped cluster of 3 lies 1.9 Å below the slab's highest atom but H, and so in the surface or a hollow of it.", "An atom of the flat cluster lies 1.8 Å below the slab's highest atom but H, and so in the surface or a hollow of it.", "Under the heaped cluster, a slab atom over 4.5 Å away moved by 1.7 Å, so its energy may include a change of the surface itself.", "An atom of the heaped cluster lies 2.3 Å below the slab's highest atom but H, and so in the surface or a hollow of it.", "In r²SCAN+rVV10 the lone adatom has sunk into the surface, while 3 of the 4 atoms of the cluster that the energies use lie over 1.5 Å higher. So its bindings against lone adatoms include the cost of bringing those up, and don't say how atoms bind when they meet on top of the surface.", "With 3 and 4 Cu a reacted structure lies lower in r²SCAN+rVV10, so the intact ones that the energies use are only metastable."]}, "run_times": ["relaxations with a learned potential, and not DFT, 5 runs (88 atoms): 1 to 31 s each on one shared H100.", "search for a cluster's structures on the learned potential PET-MAD-S v1.6.0 (88 atoms): 898 s on 8 vCPUs (AMD EPYC).", "search for a cluster's structures on the learned potential PET-OMat-S v1.0.0 (88 atoms): 645 s on 8 vCPUs (Intel Xeon).", "r²SCAN+rVV10 points of a first look at a cluster, in the DFT code, 10 runs (88 atoms): 82 to 370 s each on 8 vCPUs (AMD EPYC, AMD EPYC 9755, Intel Xeon).", "r²SCAN+rVV10 points of a first look at a cluster (first steps chosen on PET-MAD-S v1.6.0, corrected to them), in the DFT code, 9 runs (88 atoms): 66 to 185 s each on 8 vCPUs (AMD EPYC, AMD EPYC 9755, Intel Xeon).", "r²SCAN+rVV10 points of a first look at a cluster (first steps chosen on PET-OMat-S v1.0.0, corrected to them), in the DFT code, 10 runs (88 atoms): 84 to 342 s each on 8 vCPUs (AMD EPYC, AMD EPYC 9755, Intel Xeon).", "r²SCAN+rVV10 points that relax a cluster, in the DFT code, 4 runs (88 atoms): 45 to 135 s each on 8 vCPUs (AMD EPYC, Intel Xeon).", "r²SCAN+rVV10 points that relax a cluster (first steps chosen on PET-OMat-S v1.0.0, corrected to them), in the DFT code, 4 runs (88 atoms): 22 to 137 s each on 8 vCPUs (AMD EPYC, AMD EPYC 9755, Intel Xeon).", "r²SCAN+rVV10 points that relax a cluster (first steps chosen on PET-MAD-S v1.6.0, corrected to them), in the DFT code, 2 runs (88 atoms): 29 to 141 s each on 8 vCPUs (AMD EPYC, Intel Xeon).", "r²SCAN+rVV10 points that relax a cluster, with the search for lower states, in the DFT code, 2 runs (88 atoms): 371 to 692 s each on 16 vCPUs (Intel Xeon).", "r²SCAN+rVV10 points that relax a cluster, with the search for lower states (first steps chosen on PET-OMat-S v1.0.0, corrected to them), in the DFT code, 2 runs (88 atoms): 440 to 459 s each on 16 vCPUs (AMD EPYC, Intel Xeon 6975P-C).", "r²SCAN+rVV10 points that relax a cluster, with the search for lower states (first steps chosen on PET-MAD-S v1.6.0, corrected to them), in the DFT code, 2 runs (88 atoms): 241 to 364 s each on 16 vCPUs (AMD EPYC, Intel Xeon).", "search for a cluster's structures at the lone adatom's depth, on the learned potential PET-MAD-S v1.6.0 (88 atoms): 175 s on 16 vCPUs (Intel Xeon).", "search for a cluster's structures at the lone adatom's depth, on the learned potential PET-OMat-S v1.0.0 (88 atoms): 180 s on 16 vCPUs (Intel Xeon).", "PBEsol points that relax a cluster, with the search for lower states, in the DFT code (88 atoms): 116 s on 16 vCPUs (AMD EPYC).", "rev-vdW-DF2 points that relax a cluster, with the search for lower states, in the DFT code (88 atoms): 662 s on 16 vCPUs (Intel Xeon).", "HSE06+D3(BJ) single point of a cluster on its slab, with the search for lower states, in the DFT code, 2 runs (88 atoms): 45 s each on one H100.", "r²SCAN+rVV10 single points of a cluster lifted off its slab, with the search for lower states, in the DFT code, 2 runs (4 atoms): 68 to 137 s each on 8 vCPUs (AMD EPYC, AMD EPYC 9755).", "PBEsol points that relax a cluster, with the search for lower states (first steps chosen on PET-OMat-S v1.0.0, corrected to them), in the DFT code (88 atoms): 130 s on 16 vCPUs (Intel Xeon).", "rev-vdW-DF2 points that relax a cluster, with the search for lower states (first steps chosen on PET-OMat-S v1.0.0, corrected to them), in the DFT code (88 atoms): 184 s on 16 vCPUs (AMD EPYC)."]}